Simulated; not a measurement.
{"formula": "Ni6Si2P", "space_group": "P-62m", "property": "plasma frequency and Fermi velocity", "method": {"name": "r²SCAN", "program": "The DFT code and BoltzTraP2 26.3.1", "known_error": "In our tests on 28 metals, its plasma frequencies missed the measured ones by 13% in the median and were mostly too high, most of all in the magnets Fe and FeSn, at 1.7 and 2.6 times the measured."}, "notes": ["BoltzTraP2 interpolated the bands from 1092 irreducible k-points. The sums over the Fermi surface are at 300 K, without spin–orbit coupling. The plasma frequency is Drude's, unscreened. All electrons are taken to have one mean free path λ, which isn't calculated. Correlations that make electrons heavier are left out."], "values": {"plasma_frequency_eV": 4.02, "rms_fermi_velocity_1e5_m_per_s": 5.65, "resistivity_times_mean_free_path_1e-16_ohm_m2": 18.0, "lowest_plasma_frequency_eV": 3.68, "highest_plasma_frequency_eV": 4.18, "resistivity_times_mean_free_path_along_best_axis_1e-16_ohm_m2": 16.1, "resistivity_times_mean_free_path_along_worst_axis_1e-16_ohm_m2": 23.8}, "structure": {"cell": {"a": 5.989, "c": 3.15}, "sites": [["Ni", "3f", 0.2584, 0, 0], ["Ni", "3g", 0.6076, 0, 0.5], ["Si", "2c", "1/3", "2/3", 0], ["P", "1b", 0, 0, 0.5]], "relaxed_in": "r²SCAN", "starting_structure": "a guess, made by putting other elements into another crystal's structure, and relaxing or resizing it with learned potentials"}, "ground_state": {"method": "r²SCAN", "program": "dft", "energy_above_hull_meV_per_atom": 0, "magnetic_order": "none"}, "notes_on_the_results": {"notes": ["The plasma frequency is 4.18 eV in the ab plane and 3.68 along c, with a root mean square of 4.02. On their own k-mesh, these sums have 0.21 states per eV and atom at the Fermi level.", "The resistivity times λ is 16.1 × 10⁻¹⁶ Ω m² in the ab plane and 23.8 along c, with a harmonic mean of 18.0."]}, "run_times": {"this_property": ["r²SCAN single point with band energies, 2 runs (9 atoms, 637 k-points): 20 s (bands at 80 k-points) and 24 s (bands at 176 k-points) on 4 vCPUs (AMD EPYC).", "r²SCAN single point with band energies, 5 runs (9 atoms, 637 k-points): from 13 s (bands at 320 k-points) to 27 s (bands at 1,092 k-points) on 16 vCPUs (AMD EPYC), summing to 87 s.", "BoltzTraP2, band interpolation and Boltzmann transport, 4 runs (9 atoms, 4 bands): from 4 s (176 irreducible k-points) to 14 s (1,092 irreducible k-points) on 4 vCPUs (AMD EPYC), summing to 30 s.", "Together these used 28 vCPU-minutes."]}}